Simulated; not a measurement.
{"material": "Cmcm Ta₃N₅(110) on I4₁/amd ZrSiO₄(110)", "family": "junctions of semiconductors and insulators", "design": {"substrate": "ZrSiO4", "film": "Ta3N5", "fit": 1}, "method": "One abrupt interface between two stoichiometric slabs in vacuum, at 0 K, with the film strained to the substrate. Indices are on the axes of each space group's standard setting. Each crystal was relaxed beforehand in r²SCAN+rVV10 in VASP. The learned potential PET-MAD ranked its faces and endings, and with D3 chose the arrangement, and but for magnetic metals and some other magnets set the film's thinning and inner displacements and each slab's far face, which DFT holds as they are. r²SCAN+rVV10 in our DFT code (PAW, 480 eV, dipole correction) relaxed up to 6 Å on each side of the interface, and the same atoms of each slab alone, for up to three pairs of endings. The values are those of the pair with the highest work of separation less the cost of its two cuts, which is the potential's less what the bare slabs gain in DFT. Band edges are those of the unstrained bulk crystals in HSE06, plus any spin–orbit shift from r²SCAN in VASP, lined up by the atoms' potentials in each slab's middle, and followed to the interface along any field there.", "check_against_measurements": {"summary": "The valence offsets were compared with published measurements on 103 pairs, whatever face was measured, and the conduction offsets on 40, many of them derived from measured gaps. They were 0.91 and 0.93 eV off (root mean square). Half of the valence offsets were within 0.38 eV, but 19 missed by over 1 eV, and the worst by 3.9 eV. Sorted afterwards, those with a face that is said to be made neutral by a partly filled plane, or with a warning of a field, did no better than predicting no change, and those with a gap of over 6 eV were about 1.2 eV off. The work and the dipole are unchecked. About a fifth of the library was added after this comparison: most of its magnets, ordered alloys and semimetals, every crystal of over 24 atoms, and those with Pr, Nd or a noble gas.", "properties": {"valence offset": {"bar": "missed, with a mean error in a change of 0.92 eV, against a bar of 0.35 and 1.76 for predicting no change", "least_change_taken_as_resolved": "0.95 eV"}, "conduction offset": {"bar": "missed, with a mean error in a change of 0.70 eV, against a bar of 0.35 and 1.42 for predicting no change", "least_change_taken_as_resolved": "0.95 eV"}}}, "known_limit": "Our DFT code often warns that a k-mesh, which is shifted off Γ, lacks the crystal's symmetry. For 107 bulk crystals with that warning, the HSE06 gaps were within 0.1 eV of VASP's. Its effect on the slabs is untested.", "warnings": ["Nothing tests how far the two crystals would react in time, or whether this interface could be grown. Other faces, endings or oxygen contents can give very different values."], "substrate": {"formula": "ZrSiO4", "space_group": "I4_1/amd", "lattice_lengths_A": [6.605, 6.605, 5.99], "face": "(110)", "cells_in_the_ending": 1, "outer_planes_before_relaxing": "O₂, ZrSi at 0.9 Å, O₂ at 1.7 Å, O₂ at 2.3 Å", "on_the_relaxed_bare_face": "each element's outermost atom lies at a depth of 0.0 Å for O, 0.8 Å for Si and 1.0 Å for Zr", "hse06_gap_eV": 6.49, "r2scan_rvv10_gap_without_spin_orbit_coupling_eV": 5.27, "spin_orbit_coupling_included": true, "bare_ionisation_energy_eV": 9.27, "bare_electron_affinity_eV": 2.78}, "film": {"formula": "Ta3N5", "space_group": "Cmcm", "lattice_lengths_A": [3.874, 10.24, 10.272], "face": "(110)", "cells_in_the_ending": 1, "outer_planes_before_relaxing": "N₃, Ta₃ at 0.6 Å, N₂ at 0.9 Å, N₂ at 1.3 Å", "on_the_relaxed_bare_face": "each element's outermost atom lies at a depth of 0.0 Å for N and 0.5 Å for Ta", "note": "The lattice lengths are the unstrained crystal's, and the bare levels the strained film's.", "hse06_gap_eV": 2.24, "r2scan_rvv10_gap_without_spin_orbit_coupling_eV": 1.58, "spin_orbit_coupling_included": true, "bare_ionisation_energy_eV": 6.26, "bare_electron_affinity_eV": 4.03}, "fit": "1 cell of Ta₃N₅(110) on 2 of ZrSiO₄(110), with [1-10] along [1-1-1], in 56.0 Å² and 208 atoms; the film is strained by +4.6% and −4.9% in the plane and +0.2% along its normal", "values": {"valence_offset_eV": 2.87, "conduction_offset_eV": -1.38, "work_of_separation_J_per_m2": 1.13, "shortest_distance_across_A": 2.08, "interface_dipole_eV": -0.13, "alignment": "straddling (type I), with the lower conduction edge in Ta₃N₅ and the higher valence edge in Ta₃N₅"}, "standard_errors": {}, "definitions": {"valence_offset_eV": "The film's valence edge less the substrate's.", "conduction_offset_eV": "The film's conduction edge less the substrate's.", "work_of_separation_J_per_m2": "The energy to part the interface into two relaxed slabs, with the film still strained.", "shortest_distance_across_A": "The shortest distance between an atom of the substrate and one of the film.", "interface_dipole_eV": "How far joining raises the film's levels against the substrate's, from where a common vacuum level puts them."}, "search": ["the learned potential PET-MAD, with D3's dispersion, relaxed 32 placings, and has a work of separation of 1.21 J/m² for this one", "ZrSiO₄ ends, before relaxing and in one cell of its face, in O₂, ZrSi at 0.9 Å, O₂ at 1.7 Å, O₂ at 2.3 Å", "Ta₃N₅ ends, before relaxing and in one cell of its face, in N₃, Ta₃ at 0.6 Å, N₂ at 0.9 Å, N₂ at 1.3 Å"], "other_endings": [], "bonding": "shortest distance across 2.08 Å (Ta–O, the film's atom first); contacts within 1.17 times their covalent radii and 0.7 Å of both atoms' shortest: Ta–O 3.6 per nm² at 2.08–2.14 Å, N–Zr 1.8 per nm² at 2.16 Å", "structure": {"cell_A": [[5.548, 0.0, 0.0], [0.918, 10.084, 0.0], [0.0, 0.0, 57.6]], "symbols": "O O Zr Si O O O O Zr Si O O O O Zr Si O O O O Zr Si O O O O Zr Si O O O O Zr Si O O O O Zr Si O O O O Zr Si O O O O Zr Si O O O O Zr Si O O O O Zr Si O O O O Zr Si O O O O Zr Si O O O O Zr Si O O O O Zr Si O O O O Zr Si O O N N N Ta Ta Ta N N N N Ta Ta Ta N N N N N N Ta Ta Ta N N N N Ta Ta Ta N N N N N N Ta Ta Ta N N N N Ta Ta Ta N N N N N N Ta Ta Ta N N N N Ta Ta Ta N N N N N N Ta Ta Ta N N N N Ta Ta Ta N N N N N N Ta Ta Ta N N N N Ta Ta Ta N N N N N N Ta Ta Ta N N N N Ta Ta Ta N N N", "substrate_atoms": 96, "positions_from_the_learned_potential_A": [[4.2, 1.09, 6.97], [4.6, 3.94, 6.96], [6.0, 5.04, 8.0], [4.39, 2.52, 7.76], [3.04, 2.24, 8.7], [5.73, 2.82, 8.72], [1.32, 0.42, 9.4], [1.9, 4.63, 9.41], [1.62, 2.52, 10.23], [3.23, 5.04, 10.26], [5.41, 1.36, 11.12], [3.37, 3.68, 11.11], [0.6, 3.68, 11.71], [2.64, 1.36, 11.71], [4.39, 2.52, 12.58], [0.46, 5.04, 12.58], [4.7, 4.6, 13.44], [4.08, 0.44, 13.44], [2.92, 2.96, 14.05], [0.31, 2.08, 14.05], [3.23, 5.04, 14.91], [1.62, 2.52, 14.91], [1.47, 3.89, 15.78], [1.76, 1.15, 15.78], [4.54, 1.15, 16.39], [4.24, 3.89, 16.39], [2.77, 0.0, 17.25], [4.39, 2.52, 17.25], [3.09, 2.08, 18.11], [5.7, 2.96, 18.11], [1.3, 0.44, 18.72], [1.93, 4.6, 18.72], [1.62, 2.52, 19.59], [3.23, 5.04, 19.59], [5.4, 1.36, 20.46], [3.37, 3.69, 20.47], [0.61, 3.68, 21.1], [2.61, 1.38, 21.06], [4.37, 2.56, 21.93], [0.48, 5.04, 21.98], [4.69, 4.6, 22.82], [4.05, 0.45, 22.73], [2.97, 2.81, 23.57], [0.32, 2.12, 23.37], [6.37, 10.02, 24.06], [1.58, 2.46, 24.35], [1.52, 3.88, 25.17], [1.28, 1.04, 25.22], [1.88, 6.14, 6.97], [2.28, 8.98, 6.96], [3.69, 10.08, 8.0], [2.08, 7.56, 7.76], [0.72, 7.28, 8.7], [3.42, 7.86, 8.72], [4.55, 5.46, 9.4], [5.14, 9.67, 9.41], [4.85, 7.56, 10.23], [5.55, 0.0, 10.26], [3.1, 6.4, 11.12], [1.06, 8.72, 11.11], [3.83, 8.72, 11.71], [5.87, 6.41, 11.71], [2.08, 7.56, 12.58], [3.69, 10.08, 12.58], [2.39, 9.65, 13.44], [1.76, 5.48, 13.44], [6.15, 8.0, 14.05], [3.55, 7.12, 14.05], [0.92, 10.08, 14.91], [4.85, 7.56, 14.91], [4.7, 8.93, 15.78], [5.0, 6.2, 15.78], [2.22, 6.2, 16.39], [1.93, 8.93, 16.39], [6.01, 5.04, 17.25], [2.08, 7.56, 17.25], [0.77, 7.12, 18.11], [3.38, 8.0, 18.11], [4.54, 5.48, 18.72], [5.16, 9.65, 18.72], [4.85, 7.56, 19.59], [0.92, 10.08, 19.59], [3.11, 6.39, 20.47], [1.07, 8.72, 20.46], [3.84, 8.71, 21.06], [5.89, 6.39, 21.09], [2.09, 7.53, 21.91], [2.74, 0.0, 21.87], [2.39, 9.64, 22.77], [1.79, 5.47, 22.85], [6.14, 7.98, 23.3], [3.47, 7.23, 23.58], [3.29, 5.16, 24.34], [4.92, 7.56, 24.34], [5.03, 8.98, 25.14], [5.11, 6.11, 24.98], [6.19, 7.23, 50.64], [5.54, 0.71, 50.61], [0.98, 3.95, 50.34], [1.62, 8.95, 50.08], [1.46, 2.02, 49.92], [1.83, 5.77, 49.89], [2.99, 7.71, 49.49], [2.46, 0.18, 49.92], [3.81, 5.34, 49.65], [3.42, 2.67, 49.32], [4.08, 0.81, 49.17], [4.72, 7.1, 49.11], [4.92, 3.91, 48.87], [5.94, 8.94, 48.61], [0.77, 5.68, 48.33], [0.48, 2.12, 48.34], [4.54, 7.25, 47.03], [3.93, 0.73, 47.03], [4.85, 3.97, 46.8], [5.77, 9.03, 46.58], [0.19, 2.05, 46.35], [6.07, 5.86, 46.33], [1.46, 7.63, 45.88], [0.92, 0.18, 46.06], [2.3, 5.29, 45.83], [1.92, 2.64, 45.68], [2.65, 0.78, 45.42], [3.24, 7.06, 45.42], [3.54, 3.9, 45.17], [4.45, 8.94, 45.03], [4.82, 5.65, 44.77], [4.48, 2.09, 44.79], [3.11, 7.26, 43.4], [2.53, 0.73, 43.38], [3.48, 3.97, 43.14], [4.39, 9.01, 43.0], [4.36, 2.05, 42.75], [4.68, 5.84, 42.75], [5.62, 7.62, 42.34], [5.08, 0.18, 42.48], [0.91, 5.29, 42.2], [0.54, 2.64, 42.05], [1.27, 0.78, 41.78], [1.85, 7.06, 41.78], [2.15, 3.9, 41.53], [3.06, 8.94, 41.4], [3.43, 5.65, 41.14], [3.09, 2.09, 41.16], [1.72, 7.26, 39.76], [1.14, 0.73, 39.75], [2.09, 3.97, 39.51], [3.0, 9.01, 39.37], [2.97, 2.05, 39.11], [3.29, 5.84, 39.12], [4.23, 7.62, 38.71], [3.69, 0.18, 38.85], [5.07, 5.29, 38.56], [4.69, 2.64, 38.42], [5.42, 0.78, 38.15], [6.01, 7.06, 38.15], [0.76, 3.9, 37.9], [1.67, 8.94, 37.76], [2.04, 5.65, 37.5], [1.7, 2.09, 37.52], [5.88, 7.26, 36.13], [5.3, 0.73, 36.12], [0.7, 3.97, 35.87], [1.61, 9.01, 35.73], [1.58, 2.05, 35.48], [1.9, 5.84, 35.49], [2.84, 7.62, 35.08], [2.31, 0.18, 35.22], [3.68, 5.29, 34.93], [3.3, 2.64, 34.79], [4.04, 0.78, 34.52], [4.62, 7.06, 34.52], [4.92, 3.9, 34.27], [5.83, 8.94, 34.13], [0.65, 5.65, 33.87], [0.31, 2.09, 33.89], [4.49, 7.26, 32.5], [3.91, 0.73, 32.48], [4.86, 3.97, 32.24], [5.77, 9.01, 32.1], [0.19, 2.05, 31.85], [6.06, 5.84, 31.85], [1.43, 7.61, 31.43], [0.92, 0.17, 31.64], [2.3, 5.27, 31.4], [1.89, 2.64, 31.14], [2.65, 0.75, 30.89], [3.23, 7.05, 30.95], [3.52, 3.88, 30.65], [4.45, 8.91, 30.47], [4.77, 5.67, 30.27], [4.43, 2.07, 30.29], [3.06, 7.16, 28.94], [2.45, 0.68, 28.9], [3.46, 4.0, 28.63], [4.35, 8.92, 28.38], [4.29, 1.97, 28.19], [4.64, 5.74, 28.25], [5.49, 7.52, 27.62], [5.02, 0.13, 27.95], [0.89, 5.22, 28.1], [0.43, 2.62, 27.54], [1.32, 0.73, 27.32], [1.88, 7.05, 27.42], [2.0, 3.85, 27.17], [2.74, 8.86, 27.0], [2.99, 5.66, 26.47], [2.96, 2.13, 26.78]], "relaxed_positions_A": [[4.2, 1.09, 6.97], [4.6, 3.94, 6.96], [6.0, 5.04, 8.0], [4.39, 2.52, 7.76], [3.04, 2.24, 8.7], [5.73, 2.82, 8.72], [1.32, 0.42, 9.4], [1.9, 4.63, 9.41], [1.62, 2.52, 10.23], [3.23, 5.04, 10.26], [5.41, 1.36, 11.12], [3.37, 3.68, 11.11], [0.6, 3.68, 11.71], [2.64, 1.36, 11.71], [4.39, 2.52, 12.58], [0.46, 5.04, 12.58], [4.7, 4.6, 13.44], [4.08, 0.44, 13.44], [2.92, 2.96, 14.05], [0.31, 2.08, 14.05], [3.23, 5.04, 14.91], [1.62, 2.52, 14.91], [1.47, 3.89, 15.78], [1.76, 1.15, 15.78], [4.54, 1.15, 16.39], [4.24, 3.89, 16.39], [2.77, 0.0, 17.25], [4.39, 2.52, 17.25], [3.09, 2.08, 18.11], [5.7, 2.96, 18.11], [1.3, 0.44, 18.72], [1.93, 4.6, 18.72], [1.62, 2.52, 19.59], [3.23, 5.04, 19.59], [5.39, 1.37, 20.45], [3.38, 3.68, 20.45], [0.62, 3.68, 21.08], [2.6, 1.38, 21.04], [4.37, 2.56, 21.94], [0.48, 5.04, 21.97], [4.69, 4.59, 22.8], [4.06, 0.45, 22.71], [2.97, 2.8, 23.55], [0.32, 2.11, 23.36], [6.38, 10.03, 24.06], [1.59, 2.46, 24.35], [1.49, 3.88, 25.16], [1.3, 1.03, 25.21], [1.88, 6.14, 6.97], [2.28, 8.98, 6.96], [3.69, 10.08, 8.0], [2.08, 7.56, 7.76], [0.72, 7.28, 8.7], [3.42, 7.86, 8.72], [4.55, 5.46, 9.4], [5.14, 9.67, 9.41], [4.85, 7.56, 10.23], [5.55, 0.0, 10.26], [3.1, 6.4, 11.12], [1.06, 8.72, 11.11], [3.83, 8.72, 11.71], [5.87, 6.41, 11.71], [2.08, 7.56, 12.58], [3.69, 10.08, 12.58], [2.39, 9.65, 13.44], [1.76, 5.48, 13.44], [6.15, 8.0, 14.05], [3.55, 7.12, 14.05], [0.92, 10.08, 14.91], [4.85, 7.56, 14.91], [4.7, 8.93, 15.78], [5.0, 6.2, 15.78], [2.22, 6.2, 16.39], [1.93, 8.93, 16.39], [6.01, 5.04, 17.25], [2.08, 7.56, 17.25], [0.77, 7.12, 18.11], [3.38, 8.0, 18.11], [4.54, 5.48, 18.72], [5.16, 9.65, 18.72], [4.85, 7.56, 19.59], [0.92, 10.08, 19.59], [3.1, 6.4, 20.45], [1.07, 8.71, 20.44], [3.84, 8.71, 21.05], [5.88, 6.39, 21.08], [2.09, 7.54, 21.92], [2.75, 0.0, 21.86], [2.39, 9.64, 22.75], [1.8, 5.49, 22.82], [6.14, 7.98, 23.29], [3.47, 7.24, 23.56], [3.28, 5.17, 24.34], [4.91, 7.57, 24.33], [5.02, 8.99, 25.12], [5.1, 6.12, 24.97], [6.19, 7.22, 50.66], [5.53, 0.7, 50.62], [0.98, 3.94, 50.36], [1.61, 8.94, 50.1], [1.45, 2.01, 49.93], [1.82, 5.76, 49.91], [2.98, 7.7, 49.5], [2.46, 0.17, 49.93], [3.81, 5.33, 49.66], [3.42, 2.66, 49.34], [4.08, 0.8, 49.19], [4.72, 7.09, 49.13], [4.91, 3.9, 48.89], [5.94, 8.93, 48.63], [0.77, 5.67, 48.34], [0.48, 2.11, 48.35], [4.53, 7.24, 47.05], [3.92, 0.72, 47.04], [4.84, 3.96, 46.81], [5.76, 9.02, 46.6], [0.19, 2.04, 46.36], [6.06, 5.85, 46.35], [1.45, 7.62, 45.9], [0.92, 0.17, 46.08], [2.3, 5.28, 45.84], [1.92, 2.63, 45.7], [2.65, 0.77, 45.43], [3.23, 7.05, 45.43], [3.54, 3.89, 45.18], [4.44, 8.93, 45.04], [4.81, 5.64, 44.78], [4.47, 2.08, 44.8], [3.1, 7.25, 43.41], [2.52, 0.72, 43.4], [3.47, 3.96, 43.15], [4.38, 9.0, 43.01], [4.35, 2.04, 42.76], [4.68, 5.83, 42.77], [5.62, 7.61, 42.36], [5.08, 0.17, 42.5], [0.91, 5.28, 42.21], [0.53, 2.63, 42.07], [1.26, 0.77, 41.8], [1.84, 7.05, 41.8], [2.15, 3.89, 41.55], [3.05, 8.93, 41.41], [3.42, 5.64, 41.15], [3.08, 2.08, 41.17], [1.72, 7.25, 39.78], [1.13, 0.72, 39.76], [2.08, 3.96, 39.52], [2.99, 9.0, 39.38], [2.96, 2.04, 39.13], [3.29, 5.83, 39.13], [4.23, 7.61, 38.72], [3.69, 0.17, 38.87], [5.07, 5.28, 38.58], [4.69, 2.63, 38.43], [5.42, 0.77, 38.17], [6.0, 7.05, 38.17], [0.76, 3.89, 37.92], [1.66, 8.93, 37.78], [2.04, 5.64, 37.52], [1.69, 2.08, 37.54], [5.87, 7.25, 36.15], [5.29, 0.72, 36.13], [0.7, 3.96, 35.89], [1.6, 9.0, 35.75], [1.58, 2.04, 35.5], [1.9, 5.83, 35.5], [2.84, 7.61, 35.09], [2.3, 0.17, 35.24], [3.68, 5.28, 34.95], [3.3, 2.63, 34.8], [4.03, 0.77, 34.54], [4.61, 7.05, 34.54], [4.92, 3.89, 34.29], [5.82, 8.93, 34.15], [0.65, 5.64, 33.89], [0.3, 2.08, 33.91], [4.49, 7.25, 32.52], [3.9, 0.72, 32.5], [4.85, 3.96, 32.26], [5.76, 9.0, 32.12], [0.19, 2.04, 31.87], [6.06, 5.83, 31.87], [1.43, 7.6, 31.45], [0.92, 0.16, 31.63], [2.3, 5.28, 31.38], [1.89, 2.65, 31.15], [2.65, 0.77, 30.91], [3.23, 7.07, 30.97], [3.52, 3.88, 30.67], [4.44, 8.93, 30.48], [4.78, 5.68, 30.29], [4.44, 2.08, 30.29], [3.09, 7.16, 28.95], [2.46, 0.7, 28.89], [3.47, 4.03, 28.64], [4.34, 8.92, 28.41], [4.29, 1.98, 28.2], [4.67, 5.73, 28.31], [5.51, 7.53, 27.67], [5.02, 0.14, 27.94], [0.94, 5.24, 28.14], [0.43, 2.63, 27.53], [1.32, 0.74, 27.33], [1.9, 7.06, 27.44], [2.01, 3.87, 27.17], [2.76, 8.88, 27.01], [2.95, 5.68, 26.41], [2.98, 2.17, 26.75]], "largest_force_eV_per_A": 0.02}, "run_times": ["structure search with the learned potential PET-MAD and D3 (208 atoms): 665 s on 16 vCPUs (AMD EPYC).", "r²SCAN+rVV10 potentials and edges of a bulk crystal in our DFT code, 2 runs (12 to 16 atoms): 5 to 6 s each on 16 vCPUs (AMD EPYC).", "HSE06 band edges of a bulk crystal in our DFT code, 2 runs (12 to 16 atoms): 9 to 13 s each on 16 vCPUs (AMD EPYC).", "r²SCAN+rVV10 relaxation of a slab in our DFT code, 3 runs (96 to 208 atoms): 55 to 664 s each on 16 vCPUs (AMD EPYC).", "r²SCAN+rVV10 single point of a slab in our DFT code, 3 runs (96 to 208 atoms): 22 to 250 s each on 16 vCPUs (AMD EPYC)."]}